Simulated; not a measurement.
{"formula": "SrBiO(AsO4)", "space_group": "P-1", "property": "Bader charges", "method": {"name": "r²SCAN, with Bader's analysis of the density", "program": "our DFT code", "known_error": "In our tests on over 100 crystals, our DFT code's and VASP's mean charges of an element differed by 0.01 e in the median, and by about 0.3 e at most, in perchlorates, where our DFT code's match a calculation with all the electrons."}, "notes": ["A Bader charge is not an oxidation state: in a salt it's usually smaller, and in an alloy it also counts how the atoms share the space.", "Our own script averages the atoms' charges, and gives any maximum of the density on a bond between two like atoms of a non-metal or metalloid to those atoms.", "The values leave out spin–orbit coupling.", "The remaining notes are on the crystal's structure and ground state.", "With spin–orbit coupling a gap in r²SCAN is usually too narrow, so it needn't be nearer the real one than the gap without."], "structure": {"cell": {"a": 5.859, "b": 7.063, "c": 7.11, "alpha": 105.67, "beta": 110.55, "gamma": 100.45}, "sites": [["Sr", "2i", 0.1816, 0.115, 0.3287], ["Bi", "2i", 0.4087, 0.7448, 0.9646], ["As", "2i", 0.1802, 0.656, 0.3672], ["O", "2i", 0.0433, 0.226, 0.6315], ["O", "2i", 0.0533, 0.4061, 0.2003], ["O", "2i", 0.2602, 0.9941, 0.969], ["O", "2i", 0.3716, 0.6666, 0.6154], ["O", "2i", 0.3885, 0.8006, 0.3034]], "relaxed_in": "r²SCAN", "starting_structure": "a guess, made by putting other elements into another crystal's structure, and relaxing or resizing it with learned potentials"}, "values": {"mean_charges_e": {"Sr": 1.68, "Bi": 1.95, "As": 2.79, "O": -1.29}, "mean_basin_volumes_Å3": {"Sr": 16.7, "Bi": 21.1, "As": 7.9, "O": 16.1}}, "ground_state": {"method": "r²SCAN", "program": "our DFT code", "energy_above_hull_meV_per_atom": 0, "magnetic_order": "none"}, "notes_on_the_results": {"notes": ["The remaining notes are on the crystal's structure and ground state.", "Without spin–orbit coupling, a wide gap in r²SCAN of an oxide of Bi is typically within about 10% of the measured edge of absorption."]}, "run_times": {"this_property": ["Our DFT code, r²SCAN single point with Bader charges (16 atoms, 180 k-points): 17 s on 16 vCPUs (AMD EPYC)."]}}